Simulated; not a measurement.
{"title": "Ordered monolayers of R–PO(OH)₂ (R = 1H,1H,2H,2H-perfluorodecyl) on bare TiN(100)", "method": "Plane-wave PAW DFT in VASP 6.6.1, at 0 K with no vibrations. rev-vdW-DF2 relaxed the structures, and r²SCAN+rVV10, optB88-vdW and BEEF-vdW are single points on those. The three vdW-DFs use VASP's recommended PAW datasets at 500 eV, and r²SCAN+rVV10 harder ones at 600 eV. The single points have real-space projectors, a dipole correction and on a metal a finer mesh of k-points than the relaxations. Smearing is Gaussian, of 0.15 eV on a metal and otherwise 0.03, and energies are extrapolated to none. At each density, rigid molecules with extended chains were packed from random starts, the learned potential PET-MAD-S with D3 relaxed and varied the best of those, and DFT relaxed the lowest few. The free molecule is the lowest of up to four conformers, with its chain extended. A second search on the potential began from the lowest arrangements of the heads and their protons that it had found with ethyl tails.", "known_errors": "This kind of calculation missed our marks against measured monolayers, each of which was compared at its measured density, or else at the one with the lowest energy per molecule. For 33 layers the change of work function was off by 0.5 to 0.6 eV (69 to 87%, by the functional), mostly too negative, which is about as poor as guessing one value. Only 8 of those were measured from a clean face, and there rev-vdW-DF2 was off by 0.4 eV (56%). The tilts of 22 were off by 23° (109%), mostly too large. The thicknesses of 13 were off by 18%, and the densities of 18 by 19%, both mostly too small. The energies are unchecked. A second, harder search of 55 random layers found a packing over 0.1 eV lower for 3 of them, by up to 0.3 eV (16%). It moved their changes of work function, which depend strongly on the packing, by about 0.14 eV (12%) on average, and by up to 1.6 eV. Finer k-points moved 16 layers' energies by at most 0.02 eV (0.3% on average). The layer is a perfect crystal with at most three molecules in its cell, on a flat face. So small a cell can space the heads unevenly, which overstates a layer's crowding. A real layer has disordered chains, domains and pinholes, and may rebuild the face, as thiolates do on Cu, Ag and Au by binding adatoms. The search started from the stated form of the head, with acidic protons free to move, so another form may be lower. No barrier to forming the layer, or to its falling apart, was calculated. The energies leave out the entropy that a gas loses on binding, and any solvent, so they don't by themselves say which density forms. ", "face": {"name": "bare TiN(100)", "made": "The slab was cut from the bulk crystal, with 4 atomic layers. The lowest 2 are held at the bulk's places. It keeps the lattice constants of r²SCAN+rVV10, and was relaxed again in each layer's own cell."}, "molecule": {"formula": "C₁₀H₆F₁₇O₃P", "smiles": "OP(=O)(O)CCC(F)(F)C(F)(F)C(F)(F)C(F)(F)C(F)(F)C(F)(F)C(F)(F)C(F)(F)F", "R": "1H,1H,2H,2H-perfluorodecyl"}, "equation": "R–PO(OH)₂ → RPO₃H* + ½ H₂", "notation": "* marks what is on the face, and a negative energy is downhill from the clean face and the gas. A tilt is from the face's normal, and the thickness runs from the clean face's highest atom to each molecule's highest, both other than H, and is averaged over the cell's molecules. The change of work function is that of the vacuum level over the face, against that under the slab.", "layers": [{"molecules_per_nm²": 3.74, "area_per_molecule_Å²": 26.8, "molecules_in_the_cell": 2, "k_points": "7×5", "energy_of_the_equation_per_molecule_eV": {"rev-vdW-DF2": -3.57, "r²SCAN+rVV10": -4.02, "optB88-vdW": -4.25, "BEEF-vdW": -3.41}, "energy_per_area_in_rev-vdW-DF2_eV_per_nm²": -13.3, "change_of_work_function_eV": {"rev-vdW-DF2": 1.65, "r²SCAN+rVV10": 1.81, "optB88-vdW": 1.7, "BEEF-vdW": 1.83}, "work_function_of_the_clean_slab_eV": {"rev-vdW-DF2": 3.18, "r²SCAN+rVV10": 2.78, "optB88-vdW": 3.19, "BEEF-vdW": 3.14}, "tilt_of_each_tail_degrees": [3, 5], "thickness_Å": 16.4, "gauche_bonds_within_the_cell's_tails": 2, "each_molecule's_bonds_to_the_face_Å": ["O–Ti 2.02, O–Ti 2.11", "O–Ti 2.13, O–Ti 2.26, O–Ti 2.61"], "packings_relaxed_with_the_potential": 238, "DFT's_other_packings_above_it_eV_per_molecule": [0.03, 0.04]}, {"molecules_per_nm²": 3.2, "area_per_molecule_Å²": 31.2, "molecules_in_the_cell": 2, "k_points": "5×6", "energy_of_the_equation_per_molecule_eV": {"rev-vdW-DF2": -3.67, "r²SCAN+rVV10": -4.14, "optB88-vdW": -4.35, "BEEF-vdW": -3.55}, "energy_per_area_in_rev-vdW-DF2_eV_per_nm²": -11.8, "change_of_work_function_eV": {"rev-vdW-DF2": 1.59, "r²SCAN+rVV10": 1.74, "optB88-vdW": 1.63, "BEEF-vdW": 1.73}, "work_function_of_the_clean_slab_eV": {"rev-vdW-DF2": 3.18, "r²SCAN+rVV10": 2.79, "optB88-vdW": 3.19, "BEEF-vdW": 3.14}, "tilt_of_each_tail_degrees": [39, 38], "thickness_Å": 14.3, "gauche_bonds_within_the_cell's_tails": 0, "each_molecule's_bonds_to_the_face_Å": ["O–Ti 2.05, O–Ti 2.13", "O–Ti 2.05, O–Ti 2.12"], "packings_relaxed_with_the_potential": 240, "DFT's_other_packings_above_it_eV_per_molecule": [0.14, 0.21, 0.28]}, {"molecules_per_nm²": 2.8, "area_per_molecule_Å²": 35.7, "molecules_in_the_cell": 1, "k_points": "7×8", "energy_of_the_equation_per_molecule_eV": {"rev-vdW-DF2": -3.35, "r²SCAN+rVV10": -3.81, "optB88-vdW": -4.01, "BEEF-vdW": -3.4}, "energy_per_area_in_rev-vdW-DF2_eV_per_nm²": -9.4, "change_of_work_function_eV": {"rev-vdW-DF2": 0.97, "r²SCAN+rVV10": 1.09, "optB88-vdW": 1.02, "BEEF-vdW": 1.12}, "work_function_of_the_clean_slab_eV": {"rev-vdW-DF2": 3.2, "r²SCAN+rVV10": 2.79, "optB88-vdW": 3.19, "BEEF-vdW": 3.15}, "tilt_of_each_tail_degrees": [46], "thickness_Å": 13.5, "gauche_bonds_within_the_cell's_tails": 0, "each_molecule's_bonds_to_the_face_Å": ["O–Ti 2.08, O–Ti 2.13"], "packings_relaxed_with_the_potential": 236, "DFT's_other_packings_above_it_eV_per_molecule": [0.04, 0.09]}], "between_the_densities": {"molecules_per_nm²_with_the_lowest_energy_per_molecule": {"rev-vdW-DF2": 3.2, "r²SCAN+rVV10": 3.2, "optB88-vdW": 3.2, "BEEF-vdW": 3.2}, "one_density_is_within_0.05_eV_of_the_lowest_in_every_method": true, "energy_of_each_added_molecule_eV": {"from 2.80 to 3.20 per nm²": {"rev-vdW-DF2": -5.9, "r²SCAN+rVV10": -6.5, "optB88-vdW": -6.7, "BEEF-vdW": -4.6}, "from 3.20 to 3.74 per nm²": {"rev-vdW-DF2": -3.0, "r²SCAN+rVV10": -3.3, "optB88-vdW": -3.7, "BEEF-vdW": -2.5}}, "note": "An added molecule's energy is a small difference between two layers, which magnifies their errors several times."}, "structure_of_one_layer": {"molecules_per_nm²": 3.2, "cell_Å": [[-5.799, 7.456, 0.0], [-5.799, -3.314, 0.0], [0.0, 0.0, 42.0]], "atoms_Å": ["Ti -6.21 -1.24 1.00 held", "N -4.14 -0.83 1.00 held", "Ti -4.14 -0.83 3.11 held", "N -2.07 -0.41 3.11 held", "Ti -2.09 -0.43 5.22", "N 0.00 0.00 5.25", "Ti 0.01 0.00 7.24", "N -2.92 3.70 7.31", "Ti -4.56 1.24 1.00 held", "N -2.49 1.66 1.00 held", "Ti -2.49 1.66 3.11 held", "N -6.21 -1.24 3.11 held", "Ti -6.19 -1.23 5.23", "N -4.14 -0.83 5.26", "Ti -4.15 -0.81 7.39", "N -7.03 2.91 7.34", "Ti -9.53 4.56 1.00 held", "N -7.46 4.97 1.00 held", "Ti -7.46 4.97 3.11 held", "N -5.38 5.38 3.11 held", "Ti -5.38 5.38 5.23", "N -9.12 2.49 5.26", "Ti -9.11 2.46 7.37", "N -6.22 -1.26 7.36", "Ti -2.07 -0.41 1.00 held", "N 0.00 0.00 1.00 held", "Ti 0.00 0.00 3.11 held", "N -9.53 4.56 3.11 held", "Ti -9.51 4.56 5.24", "N -7.45 4.97 5.26", "Ti -7.46 4.99 7.37", "N -4.55 1.26 7.36", "Ti -7.04 2.90 1.00 held", "N -4.97 3.31 1.00 held", "Ti -4.97 3.31 3.11 held", "N -2.90 3.73 3.11 held", "Ti -2.88 3.75 5.21", "N -6.63 0.83 5.26", "Ti -6.62 0.81 7.39", "N -9.54 4.55 7.34", "Ti -5.38 5.38 1.00 held", "N -9.11 2.49 1.00 held", "Ti -9.11 2.49 3.11 held", "N -7.04 2.90 3.11 held", "Ti -7.06 2.90 5.24", "N -4.97 3.31 5.25", "Ti -4.98 3.31 7.23", "N -2.05 -0.39 7.31", "Ti -2.90 3.73 1.00 held", "N -6.63 0.83 1.00 held", "Ti -6.63 0.83 3.11 held", "N -4.56 1.24 3.11 held", "Ti -4.58 1.23 5.22", "N -2.48 1.66 5.24", "Ti -2.48 1.66 7.22", "N -5.39 5.38 7.37", "O -6.86 0.78 9.43", "P -7.71 1.76 10.23", "O -8.95 2.31 9.48", "O -6.83 2.97 10.73", "C -8.30 0.91 11.71", "C -8.96 1.87 12.72", "C -9.97 1.15 13.58", "F -9.38 0.09 14.24", "F -10.97 0.61 12.79", "C -10.66 2.09 14.62", "F -9.66 2.68 15.35", "F -11.33 3.06 13.92", "C -11.67 1.41 15.61", "F -11.02 0.42 16.28", "F -12.68 0.86 14.88", "C -12.30 2.39 16.67", "F -11.29 2.98 17.37", "F -13.00 3.35 16.00", "C -13.27 1.70 17.70", "F -14.29 1.12 17.01", "F -12.57 0.72 18.37", "C -13.88 2.67 18.77", "F -14.58 3.65 18.13", "F -12.86 3.25 19.48", "C -14.84 1.98 19.80", "F -15.88 1.41 19.12", "F -14.16 1.01 20.47", "C -15.46 2.93 20.87", "F -14.50 3.47 21.66", "F -16.17 3.93 20.30", "F -16.29 2.20 21.65", "H -7.03 3.84 10.24", "H -7.46 0.36 12.16", "H -9.03 0.17 11.34", "H -9.49 2.70 12.22", "H -8.20 2.33 13.37", "O -9.70 6.69 9.43", "P -8.88 5.68 10.22", "O -7.63 5.12 9.48", "O -9.79 4.46 10.66", "C -8.22 6.48 11.70", "C -9.17 7.38 12.52", "C -10.13 6.60 13.40", "F -9.50 5.53 14.01", "F -11.18 6.08 12.66", "C -10.73 7.50 14.53", "F -9.69 8.03 15.24", "F -11.41 8.52 13.91", "C -11.70 6.80 15.55", "F -11.01 5.82 16.19", "F -12.73 6.24 14.85", "C -12.30 7.77 16.64", "F -11.27 8.34 17.32", "F -13.01 8.76 16.00", "C -13.26 7.08 17.68", "F -14.29 6.50 17.00", "F -12.55 6.11 18.33", "C -13.86 8.06 18.75", "F -14.57 9.03 18.11", "F -12.84 8.63 19.45", "C -14.82 7.37 19.78", "F -15.88 6.81 19.11", "F -14.15 6.38 20.44", "C -15.43 8.32 20.87", "F -14.46 8.85 21.64", "F -16.14 9.32 20.30", "F -16.26 7.59 21.65", "H -9.54 3.59 10.17", "H -7.40 7.12 11.32", "H -7.75 5.71 12.33", "H -9.77 8.03 11.86", "H -8.56 8.02 13.17"]}, "run_times": ["rev-vdW-DF2 relaxation of a molecule in VASP, with the learned potential PET-MAD-S choosing the steps, 3 runs (37 atoms): 749 to 2,086 s each on 32 vCPUs (AMD EPYC).", "single points of a molecule in VASP, in rev-vdW-DF2, optB88-vdW, BEEF-vdW (37 atoms): 1,159 s on 32 vCPUs (AMD EPYC).", "single points of a molecule in VASP, in r²SCAN+rVV10 (37 atoms): 684 s on 32 vCPUs (AMD EPYC).", "rev-vdW-DF2 relaxation of a molecule in VASP, with the learned potential PET-MAD-S choosing the steps (2 atoms): 160 s on 8 vCPUs (AMD EPYC).", "single points of a molecule in VASP, in rev-vdW-DF2, optB88-vdW, BEEF-vdW (2 atoms): 206 s on 8 vCPUs (AMD EPYC).", "single points of a molecule in VASP, in r²SCAN+rVV10 (2 atoms): 183 s on 8 vCPUs (AMD EPYC).", "search over packings with the learned potential PET-MAD-S and D3, 12 runs (72 to 128 atoms): 361 to 932 s each on 32 vCPUs (AMD EPYC, Intel Xeon).", "rev-vdW-DF2 relaxation in VASP, with the learned potential PET-MAD-S choosing the steps, 14 runs (56 to 128 atoms): 2,381 to 12,430 s each on 32 vCPUs (AMD EPYC).", "rev-vdW-DF2 relaxation in VASP, with the learned potential PET-MAD-S choosing the steps, 6 runs (32 to 48 atoms): 1,388 to 3,614 s each on 16 vCPUs (AMD EPYC).", "single points in VASP, in rev-vdW-DF2, optB88-vdW, BEEF-vdW, 5 runs (56 to 128 atoms): 4,074 to 9,145 s each on 32 vCPUs (AMD EPYC, Intel Xeon).", "single points in VASP, in r²SCAN+rVV10, 6 runs (32 to 128 atoms): 4,463 to 20,966 s each on 32 vCPUs (AMD EPYC).", "single points in VASP, in rev-vdW-DF2, with spin, 3 runs (68 to 128 atoms): 1,523 to 2,907 s each on 32 vCPUs (AMD EPYC).", "single points in VASP, in rev-vdW-DF2, optB88-vdW, BEEF-vdW, 3 runs (32 to 48 atoms): 2,397 to 4,988 s each on 16 vCPUs (AMD EPYC, Intel Xeon).", "search over packings with the learned potential PET-MAD-S and D3, 6 runs (44 to 68 atoms): 164 to 552 s each on 16 vCPUs (AMD EPYC, Intel Xeon)."]}